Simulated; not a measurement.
{"title": "Electromigration barriers: the Hf adatom on HfSi2(010)", "crystal": {"formula": "HfSi2", "structure": "C49", "space group": "Cmcm (63)"}, "face": "An ideal cut, bare and relaxed, with no search for a reconstruction or segregation. It has Si outermost. Of this plane's 5 ideal cuts it's the lowest in r²SCAN, at the exact composition. Those cuts are all between whole layers. A face with only part of its top layer wasn't among them, and can be lower.", "method": "Plane-wave PAW DFT, in a periodic supercell at 0 K, from structures that a learned potential proposed.", "no_result": "The clean face's cell of 64 atoms has an unstable vibration in r²SCAN, of 4.0i THz, so at 0 K it would distort, and its defects' energies aren't given. That is with 0.25 eV of smearing and k-points up to 0.26 Å⁻¹ apart. A slight instability can be an error of those or of the functional, and warmth can steady a real one.", "run_times": ["r²SCAN relaxation of the crystal, and its stresses in each functional, in the DFT code (6 atoms): 218 s on 16 vCPUs (AMD EPYC).", "r²SCAN relaxation of the clean face in the DFT code (8 atoms): 5 s on 16 vCPUs (AMD EPYC).", "r²SCAN relaxation (64 atoms): 12 s on one H100.", "r²SCAN single point, with a search for lower electronic states, in the DFT code (64 atoms): 15 s on one H100.", "PBEsol single point, with a search for lower electronic states, in the DFT code (64 atoms): 19 s on one H100.", "RPBE single point, with a search for lower electronic states, in the DFT code (64 atoms): 15 s on one H100.", "r²SCAN vibrations in the DFT code (64 atoms): 29 s on one H100."]}